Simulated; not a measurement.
{"material": "amorphous Si₆₈Al₂₁Ta₁₁ oxide", "family": "silicate, aluminate and oxynitride glasses", "design": {"Al": 21, "Mg": 0, "Sr": 0, "La": 0, "Y": 0, "Sc": 0, "Ta": 11, "Ti": 0, "nitrogen": 0}, "nominal_atomic_percent": {"Si": 23.05, "Al": 7.12, "Ta": 3.73, "O": 66.1}, "method": "One small cell of this glass, which a learned potential quenched from the melt. r²SCAN in the DFT code relaxed the atoms without spin, in a cell whose volume the potential had set, and HSE06 was run on the result. A gap lies between a cell's highest filled and lowest empty levels at Γ, so tail and defect states count. The formation energy is from the elements' crystals and O₂ and N₂ molecules, with no correction. The quench is many orders of magnitude faster than any real melt's, and the glass has no hydrogen or pores, so a deposited film may be denser or lighter. This composition may crystallise or unmix when it is really melted.", "check_against_measurements": "None of these values has been checked against measurements.", "atoms_in_the_cell": {"Al": 7, "O": 54, "Si": 18, "Ta": 3}, "shows_crystalline_order": false, "formation_energy_ev_per_atom": -2.968, "r2scan_gap_ev": 4.784, "hse06_gap_ev": 5.993, "relaxation": {"converged": true, "steps": 8, "energy_change_ev": -0.119, "largest_force_left_ev_per_angstrom": 0.05}, "structure_from_the_learned_potential": {"cubic_cell_side_angstrom": 10.726, "positions_angstrom": {"Al": [[6.955, 2.609, 1.692], [6.635, 5.952, 1.403], [3.978, 2.705, 2.531], [8.531, 5.567, 6.286], [4.921, 0.46, 6.397], [10.706, 6.385, 0.237], [0.761, 4.921, 6.056]], "O": [[0.714, 8.239, 3.528], [0.825, 0.444, 8.324], [4.073, 4.213, 3.286], [9.271, 7.18, 10.335], [0.119, 3.225, 2.923], [1.349, 7.354, 10.698], [9.089, 7.177, 6.124], [3.766, 2.759, 0.834], [7.883, 0.241, 8.968], [8.241, 3.091, 2.73], [9.13, 9.166, 4.471], [6.851, 6.024, 10.103], [2.002, 5.858, 6.815], [6.696, 8.006, 5.39], [5.163, 2.125, 6.817], [3.675, 8.478, 0.127], [6.681, 9.955, 2.741], [8.13, 5.744, 2.309], [3.186, 10.724, 6.598], [5.589, 1.744, 2.587], [7.482, 1.74, 0.332], [8.374, 10.032, 0.694], [8.829, 4.561, 4.899], [4.045, 4.453, 7.412], [0.671, 9.251, 5.962], [3.323, 6.387, 9.129], [0.027, 4.969, 9.959], [5.785, 9.97, 0.28], [8.392, 4.132, 9.22], [3.403, 0.311, 10.555], [6.617, 4.136, 0.773], [4.148, 10.231, 2.251], [5.162, 0.19, 4.702], [2.693, 1.88, 3.401], [6.807, 5.641, 6.516], [7.226, 8.421, 8.986], [3.662, 2.336, 8.924], [10.52, 2.788, 8.492], [1.539, 2.067, 10.348], [4.938, 6.29, 4.553], [1.024, 3.191, 5.58], [0.349, 0.253, 4.086], [4.545, 6.994, 6.929], [10.002, 4.944, 7.252], [2.639, 6.455, 3.133], [2.287, 8.67, 8.596], [0.097, 6.023, 2.04], [9.954, 1.01, 10.366], [5.758, 10.166, 7.531], [0.422, 5.685, 4.471], [8.237, 9.587, 6.848], [5.902, 3.642, 8.967], [7.086, 7.833, 0.924], [5.071, 6.26, 1.988]], "Si": [[2.657, 7.668, 9.875], [0.351, 1.595, 9.399], [4.163, 5.802, 3.223], [0.015, 9.392, 4.451], [4.718, 3.115, 7.974], [5.377, 0.141, 3.156], [7.738, 7.442, 10.124], [7.204, 9.808, 8.075], [5.768, 6.711, 5.865], [6.986, 9.463, 1.244], [8.409, 0.615, 10.435], [3.439, 5.936, 7.551], [3.142, 1.912, 10.374], [6.958, 4.36, 9.883], [9.961, 4.264, 8.784], [4.197, 9.906, 0.633], [1.033, 6.642, 3.285], [8.255, 8.463, 5.682]], "Ta": [[1.007, 2.08, 4.071], [1.761, 9.908, 7.338], [9.331, 4.558, 3.148]]}}, "structure_relaxed_by_dft": {"cubic_cell_side_angstrom": 10.726, "positions_angstrom": {"Al": [[6.946, 2.605, 1.694], [6.621, 5.977, 1.413], [3.969, 2.725, 2.54], [8.502, 5.54, 6.253], [4.925, 0.454, 6.418], [0.014, 6.377, 0.224], [0.756, 4.902, 6.049]], "O": [[0.692, 8.204, 3.555], [0.78, 0.432, 8.355], [4.13, 4.242, 3.252], [9.293, 7.165, 10.34], [0.131, 3.179, 2.939], [1.386, 7.362, 0.0], [9.089, 7.14, 6.087], [3.758, 2.718, 0.845], [7.884, 0.256, 8.951], [8.291, 3.093, 2.653], [9.141, 9.168, 4.5], [6.857, 6.045, 10.165], [1.993, 5.846, 6.807], [6.696, 8.037, 5.43], [5.205, 2.115, 6.847], [3.696, 8.472, 0.113], [6.683, 10.001, 2.731], [8.097, 5.738, 2.347], [3.18, 0.034, 6.67], [5.58, 1.769, 2.615], [7.414, 1.692, 0.344], [8.385, 10.012, 0.657], [8.785, 4.514, 4.869], [4.049, 4.45, 7.375], [0.699, 9.231, 5.988], [3.308, 6.374, 9.111], [0.087, 4.984, 9.908], [5.796, 9.974, 0.271], [8.409, 4.16, 9.284], [3.415, 0.301, 10.477], [6.596, 4.135, 0.79], [4.145, 10.271, 2.209], [5.127, 0.171, 4.703], [2.7, 1.911, 3.443], [6.786, 5.644, 6.483], [7.253, 8.415, 9.004], [3.661, 2.375, 8.923], [10.516, 2.791, 8.481], [1.533, 2.058, 10.353], [4.959, 6.333, 4.508], [1.01, 3.167, 5.591], [0.36, 0.227, 4.109], [4.525, 6.994, 6.901], [9.963, 4.923, 7.237], [2.619, 6.43, 3.128], [2.282, 8.656, 8.594], [0.084, 6.003, 2.026], [9.919, 1.077, 10.396], [5.787, 10.141, 7.516], [0.393, 5.635, 4.448], [8.284, 9.549, 6.881], [5.911, 3.682, 8.963], [7.125, 7.849, 0.963], [5.037, 6.32, 1.933]], "Si": [[2.675, 7.66, 9.869], [0.333, 1.603, 9.41], [4.163, 5.836, 3.195], [0.026, 9.377, 4.48], [4.733, 3.129, 7.973], [5.357, 0.154, 3.153], [7.765, 7.454, 10.159], [7.226, 9.793, 8.078], [5.759, 6.732, 5.847], [6.99, 9.475, 1.24], [8.385, 0.617, 10.428], [3.439, 5.933, 7.53], [3.141, 1.907, 10.36], [6.947, 4.383, 9.908], [9.958, 4.273, 8.783], [4.203, 9.919, 0.597], [1.02, 6.611, 3.284], [8.265, 8.449, 5.697]], "Ta": [[1.004, 2.069, 4.089], [1.753, 9.922, 7.376], [9.326, 4.558, 3.134]]}}, "run_times": ["a learned potential's quench at 7 K/ps in LAMMPS, 4 melts to a run, 4 runs (399 to 401 atoms): 3,723 to 4,198 s each on 4 vCPUs (AMD EPYC).", "a learned potential's quench of 6 small cells in LAMMPS (77 atoms): 210 s on 4 vCPUs (AMD EPYC).", "r²SCAN relaxation, 6 runs (77 to 82 atoms): 37 to 86 s each on 16 vCPUs (Intel Xeon).", "r²SCAN single point, 6 runs (77 to 82 atoms): 9 to 14 s each on 16 vCPUs (Intel Xeon).", "HSE06 single point, 6 runs (77 to 82 atoms): 19 to 42 s each on 16 vCPUs (AMD EPYC, Intel Xeon)."]}